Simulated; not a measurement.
{"series": "Adsorption of fluorinating gases on θ-TaN(0001), with a full layer of NH in the places of the next N", "what_changes": "the gas", "about": "These values are gathered from the members' own records, and the series may have further members that aren't given here. A pair of members is compared in the methods that have both. The methods disagree on it if two put it in opposite orders, each by more than any stated margin, and it's otherwise too close to tell if one is within that margin. Signs are counted likewise. A percentage is null where the mean size is within the margin. Agreement between methods doesn't show that they're right.", "quantities": [{"quantity": "adsorption energy, in eV", "methods_and_checks": ["Plane-wave PAW DFT, with one adsorbate in a periodic slab's cell. A learned potential proposed the poses, r²SCAN+rVV10 relaxed the best, and the other functionals took its lowest structure, which they relaxed again on metals and left as it was elsewhere, so another form may be lower in them. Each value is for the lowest structure found in which the adsorbate stays whole, counted from the clean slab and the free adsorbate, and is negative for binding. A member that reacted in every start, or in effect in its lowest structure, is missing. Reactions weren't searched for and no barrier was calculated, so a member with no remark on a lower product may be only metastable too. Members can also differ in their cell, as each one's coverage shows, and unlike surfaces in their slab's thickness and in how fully they're ended."], "members": [{"member": "HF", "note": "1.1 per nm²; H partly bonded to the surface's Ta at 2.68 Å, hydrogen-bonded; its class is unchecked against measurements", "r²SCAN+rVV10": -0.48, "rev-vdW-DF2": -0.39, "vdW-DF2": -0.32}, {"member": "NF3", "note": "1.1 per nm²; no bond to the surface; the search also met a lower product of a reaction, at -5.03 eV in r²SCAN+rVV10; its class is unchecked against measurements", "r²SCAN+rVV10": -0.2, "rev-vdW-DF2": -0.14}, {"member": "SF6", "note": "1.1 per nm²; no bond to the surface; the search also met a lower product of a reaction, at -3.26 eV in r²SCAN+rVV10; its class is unchecked against measurements", "r²SCAN+rVV10": -0.26, "rev-vdW-DF2": -0.32}], "agreement": {"margin": 0.05, "all methods": {"on_each_member's_sign": {"agree": 3, "disagree": 0}, "on_each_pair's_order": {"agree": 3, "disagree": 0}}, "rev-vdW-DF2 against r²SCAN+rVV10": {"on_each_member's_sign": {"agree": 3, "disagree": 0}, "on_each_pair's_order": {"agree": 3, "disagree": 0}, "mean_difference": 0.03, "mean_absolute_difference_as_percent_of_the_mean_size": 22.3, "mean_absolute_difference_in_changes_between_members_as_percent_of_their_mean_size": 53.6}}}]}